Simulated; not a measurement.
{"title": "C dissolved in Ni₂Al₃, between its sites and at its vacancies", "series": ["C in intermetallic compounds, at vacancies", "C in intermetallic compounds, between the sites", "Light impurities in Ni₂Al₃, at Al vacancies", "Light impurities in Ni₂Al₃, at Ni vacancies", "Light impurities in Ni₂Al₃, between the sites"], "method": "Plane-wave PAW DFT in VASP 6.6.1, in a neutral periodic cell of the ideal crystal, of fixed size, with no spin–orbit coupling. The supercells have no spin, though PBEsol tested the guest's main structures for a moment. The learned potentials PET-MAD-S 1.6 and PET-OMat-S 1.0 proposed structures and shaped the optimiser's steps, and give none of the values. r²SCAN relaxed them with quicker settings: a coarse 2×2×2 k-mesh, a smearing of 0.2 eV, a cutoff of 400 eV, and softer PAW datasets, some with fewer semicore shells. Those also gave the guest's force constants, by central differences with the host held still. Its final energies are single points at 500 eV, with the recommended or harder datasets, on a 5×5×5 mesh in the coarse mesh's density (Harris's energy), extrapolated from a smearing of 0.1 eV to none. For those each structure was given any symmetry that it had within 0.1 Å, and stretched to those datasets' lattice, which was relaxed at 800 eV. r²SCAN+rVV10, PBEsol and RPBE gave single points at those structures on the coarse mesh, stretched to each one's own lattice (for r²SCAN+rVV10 only to first order, by the pressure), and take r²SCAN's correction for the mesh and its force constants. Each relaxed its own gases and elements.", "search": "Each potential relaxed the guest from starts all over the crystal and within 2.8 Å of each vacancy, and shook the lowest forms. Forms with a neighbour of another element in the vacancy, and the guest at that neighbour's site, were also sought. r²SCAN screened the unlike low ones by single points, and relaxed the likeliest. A lower form can be missed, and the guest meets no other defect or guest. Twenty random cases were searched again, harder and from another seed but with the same potentials. They gave no lower interstitial, and one trap that was 0.04 eV lower. ", "definitions": "A solution energy is that of putting one guest atom in the crystal, in the lowest form found, and is positive where that costs energy. It's static unless it has the zero-point energies, of the guest and the gas alone. At a vacancy the guest may take the empty site or lie beside it, and the removed atom joins its own pure element (face-centred cubic Al; face-centred cubic Ni), so those energies are lower in a crystal that is poor in that element, and the sites are not for one equilibrium. A binding energy is that gained when an interstitial guest meets a vacancy that is already there. A solubility is the guests per host atom in equilibrium with 1 bar of each named gas, for an ideal gas and guests that don't meet. Above about −2 it only says how far the guest's activity must fall for the solution to be dilute, and any compound that the guest forms with the host would cap it. Values at a temperature count the guest's own harmonic vibrations and its equivalent places, but not the host's vibrations, expansion, melting or changes of phase, which can be worth a decade or two. A relaxation volume is the defect's swelling of the crystal at a fixed shape: the rise in the cell's pressure times its volume, over the bulk modulus for an even scaling of the perfect crystal. A free crystal's can differ much where the crystal is anisotropic or its atoms shift under pressure, and a small one even in sign. The strain energy is roughly what the even swelling would release, and hasn't been taken off.", "known_errors": "We found no sound measurement for this sort of guest and host, so these values are unchecked. In tests, a still finer mesh moved solution and binding energies by up to 0.07 eV (6%) in eight cases, harder datasets at 600 eV by up to 0.04 eV (1%) in six, and a self-consistent density moved five solution energies by up to 0.03 eV (1%). Seventeen metals' vacancies were within 3% of a second program's. The fine mesh's own correction can be 0.6 eV (20 to 60%), so the other methods, which borrow it, aren't wholly independent. The cell's size wasn't tested. Relaxation volumes come from the coarse mesh, and were up to 12% off for five interstitials, and probably about 20% for copper's vacancy, though one doubtful test gave 50%.", "host": {"name": "Ni₂Al₃", "structure": "Ni₂Al₃ type", "space_group": "P-3m1 (164)", "r²SCAN lattice constants, Å": [4.002, 4.001, 4.866], "r²SCAN bulk modulus, under a uniform stretch with no relaxation, GPa": 145, "supercell": "90 sites, about 12 Å or more from their images", "formation energy, eV per atom": {"r²SCAN": -0.65, "r²SCAN+rVV10": -0.64, "PBEsol": -0.62, "RPBE": -0.6}, "r²SCAN mean Bader charges, e": {"Ni": -2.64, "Al": 1.76}}, "forms": {"as an interstitial": {"solution energy, eV": {"from diamond": {"static": {"r²SCAN": 2.9, "r²SCAN+rVV10": 2.92, "PBEsol": 2.88, "RPBE": 2.68}}, "from CH₄, leaving H₂": {"static": {"r²SCAN": 4.25, "r²SCAN+rVV10": 4.14, "PBEsol": 4.17, "RPBE": 4.13}, "with zero-point energies": {"r²SCAN": 3.68, "r²SCAN+rVV10": 3.58, "PBEsol": 3.63, "RPBE": 3.59}}}, "agreement": "r²SCAN, r²SCAN+rVV10, PBEsol and RPBE put the static solution energy from diamond from 2.68 to 2.92 eV, a spread of 8% of r²SCAN's value.", "log₁₀ of the solubility in this form": {"under CH₄ and H₂": {"100 °C": {"r²SCAN": -46.6, "r²SCAN+rVV10": -44.9, "PBEsol": -45.4, "RPBE": -45.3}, "400 °C": {"r²SCAN": -23.3, "r²SCAN+rVV10": -22.2, "PBEsol": -22.6, "RPBE": -22.6}, "800 °C": {"r²SCAN": -12.1, "r²SCAN+rVV10": -11.5, "PBEsol": -11.7, "RPBE": -11.8}}}, "r²SCAN's lowest form": {"form": "The guest lies 1.6 Å from the nearest site, which is one of Ni.", "guest's nearest atoms' distances, Å": {"Ni": [1.83], "Al": [1.95, 2.03, 2.04, 2.04]}, "guest's Bader charge, e": -2.35, "guest's Bader volume, Å³": 15.9, "quanta of the guest's vibrations, meV": [65, 68, 80], "relaxation volume, Å³": 7.8, "strain energy of the fixed cell, eV": 0.02, "atoms around the guest (x y z from it, Å)": "Ni -1.20 0.69 1.21; Al -1.10 0.63 -1.48; Al 0.98 -0.56 1.69; Al 1.06 1.74 0.04; Al -0.97 -1.79 0.04; Ni 0.98 1.77 -2.41; Ni -1.04 -1.74 -2.41; Ni -1.04 -1.71 2.50; Ni 0.96 1.76 2.50; Ni 3.03 0.61 1.08; Ni 0.98 -2.93 1.08; Al 0.97 -0.56 -3.12; Al 3.02 0.58 -1.38; Al 1.01 -2.91 -1.38; Al 2.99 -1.72 0.06"}, "other low forms": [{"static energy over that form, eV": {"r²SCAN": 0.1, "r²SCAN+rVV10": 0.04, "PBEsol": 0.04, "RPBE": 0.13}, "in r²SCAN": {"form": "The guest lies 0.71 Å from the nearest site, which is one of Ni. Site with no atom of its own within 0.7 Å: Ni (0.7 Å from the guest). An atom of Ni (4.2 Å from the guest) lies off the sites, or shares one.", "guest's nearest atoms' distances, Å": {"Al": [1.96, 2.14, 2.14, 2.21, 2.38]}, "guest's Bader charge, e": -2.67, "guest's Bader volume, Å³": 19.6, "quanta of the guest's vibrations, meV": [31, 47, 66], "relaxation volume, Å³": -0.7, "strain energy of the fixed cell, eV": 0.0, "atoms around the guest (x y z from it, Å)": "Al 0.00 -0.21 -1.95; Al 1.94 0.83 -0.35; Al -1.94 0.83 -0.35; Al 0.00 1.86 1.19; Al 0.00 -2.36 -0.29; Al -1.97 -1.38 1.49; Al 1.97 -1.38 1.49; Al 0.00 -0.34 3.07; Ni -2.05 0.95 2.16; Ni 2.05 0.95 2.16; Ni 0.00 -2.62 2.15"}}]}, "at the Al vacancy": {"site": "Al has 2 kinds of site, and its lowest vacancy found is on the Wyckoff site 1a with or without the guest.", "lone vacancy's formation energy, eV": {"r²SCAN": 3.21, "r²SCAN+rVV10": 3.28, "PBEsol": 3.15, "RPBE": 2.75}, "solution energy, with the making of the vacancy, eV": {"from diamond": {"static": {"r²SCAN": 4.5, "r²SCAN+rVV10": 4.49, "PBEsol": 4.32, "RPBE": 4.23}}, "from CH₄, leaving H₂": {"static": {"r²SCAN": 5.84, "r²SCAN+rVV10": 5.71, "PBEsol": 5.61, "RPBE": 5.68}, "with zero-point energies": {"r²SCAN": 5.23, "r²SCAN+rVV10": 5.09, "PBEsol": 5.01, "RPBE": 5.08}}}, "binding energy, eV": {"static": {"r²SCAN": 1.61, "r²SCAN+rVV10": 1.71, "PBEsol": 1.7, "RPBE": 1.2}, "with zero-point energies": {"r²SCAN": 1.67, "r²SCAN+rVV10": 1.77, "PBEsol": 1.76, "RPBE": 1.25}}, "agreement": "r²SCAN, r²SCAN+rVV10, PBEsol and RPBE put the static binding energy from 1.20 to 1.71 eV, a spread of 32% of r²SCAN's value.", "log₁₀ of the vacancies per host atom that would trap half of the guests": {"100 °C": {"r²SCAN": -23.1, "r²SCAN+rVV10": -24.2, "PBEsol": -24.0, "RPBE": -17.5}, "400 °C": {"r²SCAN": -13.1, "r²SCAN+rVV10": -13.6, "PBEsol": -13.6, "RPBE": -10.1}, "800 °C": {"r²SCAN": -8.4, "r²SCAN+rVV10": -8.8, "PBEsol": -8.7, "RPBE": -6.6}}, "in r²SCAN": {"form": "The guest is on a site of Al, 0.41 Å from its centre.", "guest's nearest atoms' distances, Å": {"Ni": [1.97, 1.97, 2.03, 2.24], "Al": [2.56]}, "guest's Bader charge, e": -0.82, "guest's Bader volume, Å³": 11.4, "quanta of the guest's vibrations, meV": [24, 34, 44], "relaxation volume, Å³": -8.0, "strain energy of the fixed cell, eV": 0.02, "atoms around the guest (x y z from it, Å)": "Ni 0.15 1.95 0.30; Ni -1.61 -1.11 0.30; Ni 1.74 -1.01 0.28; Ni -1.70 0.98 -1.08; Al -1.87 1.08 1.38; Ni 2.08 1.05 -1.12; Ni 0.13 -2.33 -1.12; Al 2.19 1.12 1.38; Al 0.13 -2.45 1.38; Al 0.16 2.25 -2.13; Al -1.87 -1.26 -2.13; Al 2.15 -1.24 -2.12"}}, "at the Ni vacancy": {"lone vacancy's formation energy, eV": {"r²SCAN": 2.14, "r²SCAN+rVV10": 2.15, "PBEsol": 2.06, "RPBE": 1.93}, "solution energy, with the making of the vacancy, eV": {"from diamond": {"static": {"r²SCAN": 3.93, "r²SCAN+rVV10": 3.93, "PBEsol": 3.9, "RPBE": 3.69}}, "from CH₄, leaving H₂": {"static": {"r²SCAN": 5.28, "r²SCAN+rVV10": 5.15, "PBEsol": 5.19, "RPBE": 5.14}, "with zero-point energies": {"r²SCAN": 4.68, "r²SCAN+rVV10": 4.55, "PBEsol": 4.61, "RPBE": 4.56}}}, "binding energy, eV": {"static": {"r²SCAN": 1.11, "r²SCAN+rVV10": 1.14, "PBEsol": 1.04, "RPBE": 0.92}, "with zero-point energies": {"r²SCAN": 1.15, "r²SCAN+rVV10": 1.18, "PBEsol": 1.07, "RPBE": 0.96}}, "agreement": "r²SCAN, r²SCAN+rVV10, PBEsol and RPBE put the static binding energy from 0.92 to 1.14 eV, a spread of 20% of r²SCAN's value.", "log₁₀ of the vacancies per host atom that would trap half of the guests": {"100 °C": {"r²SCAN": -15.5, "r²SCAN+rVV10": -15.7, "PBEsol": -14.3, "RPBE": -13.1}, "400 °C": {"r²SCAN": -8.6, "r²SCAN+rVV10": -8.6, "PBEsol": -7.8, "RPBE": -7.3}, "800 °C": {"r²SCAN": -5.4, "r²SCAN+rVV10": -5.4, "PBEsol": -4.8, "RPBE": -4.6}}, "in r²SCAN": {"form": "The guest is on a site of Ni, 0.69 Å from its centre.", "guest's nearest atoms' distances, Å": {"Al": [1.96, 2.17, 2.17, 2.17]}, "guest's Bader charge, e": -2.64, "guest's Bader volume, Å³": 19.7, "quanta of the guest's vibrations, meV": [39, 39, 63], "relaxation volume, Å³": -2.6, "strain energy of the fixed cell, eV": 0.0, "atoms around the guest (x y z from it, Å)": "Al 0.00 0.00 1.96; Al 1.86 -1.07 0.30; Al -1.86 -1.07 0.30; Al 0.00 2.15 0.30; Al -1.92 1.11 -1.47; Al 1.92 1.11 -1.47; Al 0.00 -2.21 -1.47; Al 0.00 0.00 -3.12; Ni 0.00 2.38 -2.17; Ni -2.06 -1.19 -2.17; Ni 2.06 -1.19 -2.17"}}}, "run_times": ["a perfect crystal, relaxed in r²SCAN in VASP, 5 runs (1 to 5 atoms): 50 to 690 s each on 32 vCPUs (AMD EPYC).", "a perfect crystal, relaxed in PBEsol in VASP, 4 runs (1 to 5 atoms): 27 to 239 s each on 32 vCPUs (AMD EPYC, Intel Xeon).", "a perfect crystal, relaxed in RPBE in VASP, 4 runs (1 to 5 atoms): 27 to 380 s each on 32 vCPUs (AMD EPYC, Intel Xeon).", "a perfect crystal, relaxed in r²SCAN+rVV10 in VASP, 4 runs (1 to 5 atoms): 52 to 560 s each on 32 vCPUs (AMD EPYC, Intel Xeon).", "a reference gas, relaxed in r²SCAN in VASP, with its vibrations, 2 runs (2 to 5 atoms): 197 to 443 s each on 16 vCPUs (AMD EPYC).", "a reference gas, relaxed in PBEsol in VASP, with its vibrations, 2 runs (2 to 5 atoms): 195 to 223 s each on 16 vCPUs (AMD EPYC).", "a reference gas, relaxed in RPBE in VASP, with its vibrations, 2 runs (2 to 5 atoms): 90 to 269 s each on 16 vCPUs (AMD EPYC, Intel Xeon).", "a reference gas, relaxed in r²SCAN+rVV10 in VASP, with its vibrations, 2 runs (2 to 5 atoms): 550 to 2,214 s each on 16 vCPUs (AMD EPYC).", "single points in r²SCAN and r²SCAN+rVV10 in VASP, with Bader charges by critic2, and r²SCAN's levels on the fine mesh, 11 runs (89 to 91 atoms): 1,713 to 3,978 s each on 32 vCPUs (AMD EPYC, Intel Xeon).", "a PBEsol single point in VASP, on the coarse mesh, 11 runs (89 to 91 atoms): 357 to 590 s each on 16 vCPUs (AMD EPYC, Intel Xeon).", "a RPBE single point in VASP, on the coarse mesh, 11 runs (89 to 91 atoms): 296 to 821 s each on 16 vCPUs (AMD EPYC, Intel Xeon).", "a search for forms and paths with the learned potential PET-MAD-S 1.6, which only proposes structures (91 atoms): 991 s on 8 vCPUs (AMD EPYC).", "a search for forms and paths with the learned potential PET-OMat-S 1.0, which only proposes structures (91 atoms): 985 s on 8 vCPUs (AMD EPYC).", "the choice of the next runs, with any further paths from the learned potential PET-MAD-S 1.6, 8 runs: 2 to 3 s each on 4 vCPUs (AMD EPYC, Intel Xeon).", "a r²SCAN single point in VASP, to screen a proposed structure, 53 runs (89 to 91 atoms): 320 to 1,268 s each on 16 vCPUs (AMD EPYC, Intel Xeon).", "a r²SCAN relaxation in VASP, with the guest's force constants, 6 runs (90 to 91 atoms): 1,323 to 2,250 s each on 32 vCPUs (AMD EPYC, Intel Xeon).", "a r²SCAN search for a saddle in VASP, with the guest's force constants and a descent to its ends, 4 runs (91 atoms): 1,676 to 3,783 s each on 32 vCPUs (AMD EPYC, Intel Xeon).", "PBEsol single points in VASP, with and without spin, 4 runs (90 to 91 atoms): 691 to 1,401 s each on 16 vCPUs (AMD EPYC, Intel Xeon).", "a search for single sites' forms with the learned potential PET-MAD-S 1.6, which only proposes structures, 2 runs (89 atoms): 272 to 618 s each on 4 vCPUs (AMD EPYC).", "a search for single sites' forms with the learned potential PET-OMat-S 1.0, which only proposes structures, 2 runs (89 atoms): 242 to 351 s each on 4 vCPUs (AMD EPYC).", "a r²SCAN relaxation in VASP, 5 runs (89 atoms): 475 to 718 s each on 32 vCPUs (AMD EPYC, Intel Xeon).", "a search for the guest's forms at a vacancy with the learned potential PET-MAD-S 1.6, which only proposes structures, 4 runs (90 atoms): 199 to 493 s each on 8 vCPUs (AMD EPYC).", "a search for the guest's forms at a vacancy with the learned potential PET-OMat-S 1.0, which only proposes structures, 2 runs (90 atoms): 192 to 287 s each on 8 vCPUs (AMD EPYC)."]}